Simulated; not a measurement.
{"series": "Ions by the loss of PF3 from Co(PF3)ₙ, in the gas", "what_changes": "the number of PF3 ligands, n", "about": "These values are gathered from the members' own records, and the series may have further members that aren't given here. A pair of members is compared in the methods that have both. The methods disagree on it if two put it in opposite orders, each by more than any stated margin, and it's otherwise too close to tell if one is within that margin. Signs are counted likewise. A percentage is null where the mean size is within the margin. Agreement between methods doesn't show that they're right.", "quantities": [{"quantity": "the threshold at 0 K of dissociative attachment, with the electron on what is lost, in eV", "methods_and_checks": ["A threshold is the least energy that an electron has to bring for the parts at rest, with no barrier or resonance calculated, and a negative one means that the step gives out energy. Single points in PySCF, in a triple-zeta basis with diffuse functions (quadruple zeta for CCSD(T)), on ωB97X-D3(BJ) structures, with a shared spin–orbit shift and, unless the value is vertical, zero-point energy. A member may never have been made. Each ion has the lowest form that any start reached. Other isomers weren't searched for, and may lie lower. Thresholds of attachment aren't checked against measurements."], "members": [{"member": "e⁻ + Co(PF3)2 → Co(PF3) + PF3⁻", "note": "The double hybrid lies 1.27 eV outside the other functionals' range for this value. Either side may be wrong, as where one determinant describes a species badly. In the reference determinant of B2GP-PLYP-D3(BJ), Co(PF3)2 is a mixture of spins (⟨S²⟩ is 1.59, against 0.75 for a pure doublet), which makes B2GP-PLYP-D3(BJ) less sure. Its own record has more doubts.", "ωB97M-V": 1.7, "PBE0-D3(BJ)": 1.71, "r²SCAN-D4": 1.85, "B2GP-PLYP-D3(BJ)": 0.43}, {"member": "e⁻ + Co(PF3)3 → Co(PF3)2 + PF3⁻", "note": "The double hybrid lies 1.20 eV outside the other functionals' range for this value. Either side may be wrong, as where one determinant describes a species badly. In the reference determinant of B2GP-PLYP-D3(BJ), Co(PF3)3 is a mixture of spins (⟨S²⟩ is 1.05, against 0.75 for a pure doublet), which makes B2GP-PLYP-D3(BJ) less sure. Its own record has more doubts.", "ωB97M-V": 1.8, "PBE0-D3(BJ)": 1.82, "r²SCAN-D4": 1.97, "B2GP-PLYP-D3(BJ)": 3.17}], "agreement": {"margin": 0.05, "all methods": {"on_each_member's_sign": {"agree": 2, "disagree": 0}, "on_each_pair's_order": {"agree": 1, "disagree": 0}}, "PBE0-D3(BJ) against ωB97M-V": {"on_each_member's_sign": {"agree": 2, "disagree": 0}, "on_each_pair's_order": {"agree": 1, "disagree": 0}, "mean_difference": 0.015, "mean_absolute_difference_as_percent_of_the_mean_size": 0.9, "mean_absolute_difference_in_changes_between_members_as_percent_of_their_mean_size": 10.0}, "r²SCAN-D4 against ωB97M-V": {"on_each_member's_sign": {"agree": 2, "disagree": 0}, "on_each_pair's_order": {"agree": 1, "disagree": 0}, "mean_difference": 0.16, "mean_absolute_difference_as_percent_of_the_mean_size": 9.1, "mean_absolute_difference_in_changes_between_members_as_percent_of_their_mean_size": 20.0}, "B2GP-PLYP-D3(BJ) against ωB97M-V": {"on_each_member's_sign": {"agree": 2, "disagree": 0}, "on_each_pair's_order": {"agree": 1, "disagree": 0}, "mean_difference": 0.05, "mean_absolute_difference_as_percent_of_the_mean_size": 75.4, "mean_absolute_difference_in_changes_between_members_as_percent_of_their_mean_size": 2640.0}}}]}